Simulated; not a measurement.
{"material": "Pm-3m PrMg(100) on F-43m TiNiSn(100)", "family": "metals on semiconductors and insulators", "design": {"substrate": "TiNiSn", "film": "PrMg", "fit": 1}, "method": "One abrupt interface between two stoichiometric slabs in vacuum, at 0 K, with the film strained to the substrate. Indices are on the axes of each space group's standard setting. Each crystal was relaxed beforehand in r²SCAN+rVV10 in VASP. The learned potential PET-MAD ranked its faces and endings, and with D3 chose the arrangement, and but for magnetic metals and some other magnets set the film's thinning and inner displacements and each slab's far face, which DFT holds as they are. r²SCAN+rVV10 in our DFT code (PAW, 480 eV, dipole correction) relaxed up to 6 Å on each side of the interface, and the same atoms of each slab alone, for up to three pairs of endings. The values are those of the pair with the highest work of separation less the cost of its two cuts, which is the potential's less what the bare slabs gain in DFT. Band edges are those of the unstrained bulk crystals in HSE06, plus any spin–orbit shift from r²SCAN in VASP, lined up by the atoms' potentials in each slab's middle, and followed to the interface along any field there.", "check_against_measurements": {"summary": "The barriers were compared with published measurements on 249 pairs, whatever face was measured and with a pair's two barriers related by its measured gap, and were 0.45 eV off for electrons and 0.53 for holes (root mean square), with the largest misses on wide gaps. Their differences between two substrates under one metal beat predicting none, though for electrons only narrowly without the gaps of over 5 eV, but those between two metals on one substrate didn't: they were 0.44 eV off against 0.38, though 70% of those measured at 0.2 eV or more had the right sign. The works were compared with those of 62 pairs, mostly from liquid drops on ceramics or glass and then raised by 28% (the median by which the solid metals' calculated surface energies exceed their liquids' measured surface tensions), and were 0.76 J/m² too high on average, most of all on nitrides, SiC and diamond, and their differences were worse than predicting none (1.04 against 0.54 J/m²). The dipole is unchecked. Where two metals' barriers were calculated to differ by 0.65 eV or more, the measured difference was typically a third of that, so a ranking of metals is the calculation's, and may not hold in real contacts. The 25 electron barriers that were calculated at 0.6 eV or less, with 1.5 eV or more for holes, were 0.5 eV too low on average. About a fifth of the library was added after this comparison: most of its magnets, ordered alloys and semimetals, every crystal of over 24 atoms, and those with Pr, Nd or a noble gas. Eleven electron barriers with those metals, seven of them Cr's, were then 0.77 eV off, or 0.43 without Cr on BN, which was 2.2 eV too low. Three more were stopped unfinished.", "properties": {"electron barrier": {"bar": "missed, with an error in a change of substrate of 0.63 eV, against a bar of 0.40 and 1.31 for predicting no change", "least_change_taken_as_resolved": "0.65 eV"}, "hole barrier": {"bar": "missed, with an error in a change of substrate of 0.80 eV, against a bar of 0.40 and 1.71 for predicting no change", "least_change_taken_as_resolved": "0.8 eV"}}, "failed": {"a barrier's change between two metals on one substrate": "an error of 0.44 eV, against a bar of 0.40 and 0.38 for predicting no change", "work of separation": "an error in a change of 1.04 J/m², against a bar of 0.45 and 0.54 for predicting no change"}}, "known_limit": "Against measurements of liquid metals on crystals with a gap, this method's works of separation did worse than predicting no change. They are those of ideal, clean faces, and can be many times the measured ones, above all on diamond, SiC and nitrides. Our DFT code often warns that a k-mesh, which is shifted off Γ, lacks the crystal's symmetry. For 107 bulk crystals with that warning, the HSE06 gaps were within 0.1 eV of VASP's. Its effect on the slabs is untested.", "warnings": ["The 4f electrons of Pr are held in the core, as for a trivalent atom, by pslibrary's PAW files with an added f projector that was set by agreement with VASP.", "Nothing tests how far the two crystals would react in time, or whether this interface could be grown. Other faces, endings or oxygen contents can give very different values."], "caution": "Some of these results are doubtful; see the notes after them.", "substrate": {"formula": "TiNiSn", "space_group": "F-43m", "lattice_lengths_A": [5.893, 5.893, 5.893], "face": "(100)", "cells_in_the_ending": 2, "outer_planes_before_relaxing": "Ni, Ti₂Sn₂ at 1.5 Å, Ni₂ at 2.9 Å", "on_the_relaxed_bare_face": "each element's outermost atom lies at a depth of 0.0 Å for Ni, 1.1 Å for Sn and 1.3 Å for Ti", "hse06_gap_eV": 0.6, "r2scan_rvv10_gap_without_spin_orbit_coupling_eV": 0.54, "spin_orbit_coupling_included": true, "bare_ionisation_energy_eV": 4.63, "bare_electron_affinity_eV": 4.03}, "film": {"formula": "PrMg", "space_group": "Pm-3m", "lattice_lengths_A": [3.909, 3.909, 3.909], "face": "(100)", "cells_in_the_ending": 1, "outer_planes_before_relaxing": "Pr, Mg at 2.0 Å", "on_the_relaxed_bare_face": "each element's outermost atom lies at a depth of 0.0 Å for Pr and 1.9 Å for Mg", "note": "The lattice lengths are the unstrained crystal's, and the bare levels the strained film's.", "bare_work_function_eV": 2.75}, "fit": "5 cells of PrMg(100) on 4 of TiNiSn(100), with [02-1] along [01-1], in 69.5 Å² and 126 atoms; the film is strained by −4.7% and −4.7% in the plane and +8.1% along its normal", "values": {"electron_barrier_eV": -0.01, "hole_barrier_eV": 0.61, "work_of_separation_J_per_m2": 2.49, "shortest_distance_across_A": 2.63, "interface_dipole_eV": -1.27}, "standard_errors": {"electron_barrier_eV": 0.2, "hole_barrier_eV": 0.2, "interface_dipole_eV": 0.2}, "definitions": {"electron_barrier_eV": "The substrate's conduction edge less the Fermi level.", "hole_barrier_eV": "The Fermi level less the substrate's valence edge.", "work_of_separation_J_per_m2": "The energy to part the interface into two relaxed slabs, with the film still strained.", "shortest_distance_across_A": "The shortest distance between an atom of the substrate and one of the film.", "interface_dipole_eV": "How far joining raises the film's levels against the substrate's, from where a common vacuum level puts them.", "standard_errors": "Rough allowances for tied endings, a field in a slab, charge in r²SCAN's bands or a semimetal's gap on the k-mesh. They aren't statistical, and leave out the method's own error."}, "search": ["the learned potential PET-MAD, with D3's dispersion, relaxed 32 placings of 2 pairs of endings, and has a work of separation of 2.52 J/m² for this one", "TiNiSn(100) is made neutral by a partly filled outer plane, and ends, before relaxing and in 2 cells of its face, in Ni, Ti₂Sn₂ at 1.5 Å, Ni₂ at 2.9 Å", "PrMg ends, before relaxing and in one cell of its face, in Pr, Mg at 2.0 Å", "the potential has no spin, and was given La in place of Pr"], "other_endings": ["in the same DFT with PrMg ending in Mg, Pr at 2.0 Å, which ranks 0.58 J/m² behind: electron barrier −0.05 eV, hole barrier 0.64 eV, dipole −0.61 eV and work of separation 1.96 J/m², with a bare work function of 3.37 eV for PrMg and Mg–Ni nearest across (its joined cell's furthest atom, of Mg, moved 1.40 Å; less sure, for charge in r²SCAN's own bands, a negative barrier, states deep in a bare slab's gap, a rearranged joined cell and a slab that may have changed form)"], "bonding": "shortest distance across 2.63 Å (Pr–Ni, the film's atom first); contacts within 1.17 times their covalent radii and 0.7 Å of both atoms' shortest: Pr–Ni 7.2 per nm² at 2.63–3.10 Å, Pr–Sn 8.6 per nm² at 3.13–3.67 Å, Pr–Ti 8.6 per nm² at 3.19–3.69 Å", "structure": {"cell_A": [[0.0, 8.334, 0.0], [-8.334, 0.0, 0.0], [0.0, 0.0, 50.4]], "symbols": "Ni Ti Sn Ti Sn Ni Ni Ti Sn Ti Sn Ni Ni Ti Sn Ti Sn Ni Ni Ti Sn Ti Sn Ni Ni Ti Sn Ti Sn Ni Ni Ti Sn Ti Sn Ni Ni Ti Sn Ti Sn Ni Ni Ti Sn Ti Sn Ni Ni Ti Sn Ti Sn Ni Ni Ti Sn Ti Sn Ni Ni Ti Sn Ti Sn Ni Ni Ti Sn Ti Sn Ni Ni Ti Sn Ti Sn Ni Ni Ti Sn Ti Sn Ni Ni Ti Sn Ti Sn Ni Ni Ti Sn Ti Sn Ni Mg Pr Mg Pr Mg Pr Mg Pr Mg Pr Mg Pr Mg Pr Mg Pr Mg Pr Mg Pr Mg Pr Mg Pr Mg Pr Mg Pr Mg Pr", "substrate_atoms": 96, "positions_from_the_learned_potential_A": [[-8.33, 6.25, 7.37], [-1.96, 6.26, 8.71], [-0.0, 3.99, 8.46], [-2.21, 2.09, 8.71], [-4.17, 4.35, 8.46], [-2.08, 4.17, 10.05], [-6.25, 4.17, 10.05], [-4.17, 4.17, 11.5], [-6.25, 6.25, 11.56], [-8.33, 4.16, 11.5], [-6.25, 2.08, 11.56], [0.0, 6.25, 13.0], [0.0, 2.08, 13.0], [-2.08, 6.25, 14.47], [0.0, 4.17, 14.47], [-2.08, 2.08, 14.47], [0.0, 0.0, 14.47], [-2.08, 4.17, 15.95], [-6.25, 4.17, 15.95], [-4.17, 4.17, 17.42], [-2.08, 2.08, 17.42], [0.0, 4.17, 17.42], [-6.25, 2.08, 17.42], [0.0, 6.25, 18.89], [0.0, 2.08, 18.89], [-2.08, 6.25, 20.37], [0.0, 4.17, 20.37], [-2.08, 2.08, 20.37], [0.0, 0.0, 20.37], [-2.08, 4.17, 21.84], [-6.25, 4.17, 21.84], [-4.17, 4.17, 23.31], [-2.08, 2.08, 23.31], [0.0, 4.17, 23.31], [-6.25, 2.08, 23.31], [0.0, 6.25, 24.79], [0.0, 2.08, 24.79], [-2.09, 6.26, 26.27], [-8.33, 4.16, 26.23], [-2.08, 2.1, 26.28], [-0.01, 0.0, 26.23], [-2.08, 4.2, 27.72], [-6.24, 4.13, 27.73], [-0.04, 0.12, 29.11], [-2.25, 2.16, 29.29], [-8.31, 4.05, 29.1], [-6.1, 2.02, 29.3], [-0.01, 2.09, 30.55], [-4.17, 2.08, 7.37], [-6.12, 2.09, 8.71], [-4.17, 8.15, 8.46], [-6.38, 6.25, 8.71], [-0.0, 0.18, 8.46], [-6.25, 8.33, 10.05], [-2.08, 8.33, 10.05], [-8.33, 0.0, 11.5], [-2.09, 2.08, 11.56], [-4.17, 8.33, 11.5], [-2.08, 6.25, 11.56], [-4.17, 2.08, 13.0], [-4.17, 6.25, 13.0], [-6.25, 2.08, 14.47], [-4.17, 0.0, 14.47], [-6.25, 6.25, 14.47], [-4.17, 4.17, 14.47], [-6.25, 0.0, 15.95], [-2.08, 0.0, 15.95], [0.0, 0.0, 17.42], [-6.25, 6.25, 17.42], [-4.17, 0.0, 17.42], [-2.08, 6.25, 17.42], [-4.17, 2.08, 18.89], [-4.17, 6.25, 18.89], [-6.25, 2.08, 20.37], [-4.17, 0.0, 20.37], [-6.25, 6.25, 20.37], [-4.17, 4.17, 20.37], [-6.25, 0.0, 21.84], [-2.08, 0.0, 21.84], [0.0, 0.0, 23.31], [-6.25, 6.25, 23.31], [-4.17, 0.0, 23.31], [-2.08, 6.25, 23.31], [-4.17, 2.08, 24.79], [-4.17, 6.25, 24.79], [-6.26, 2.07, 26.29], [-4.18, 0.0, 26.23], [-6.25, 6.24, 26.28], [-4.17, 4.17, 26.22], [-6.26, 8.3, 27.74], [-2.1, 0.05, 27.72], [-4.14, 4.35, 29.09], [-6.39, 6.18, 29.26], [-4.2, 8.16, 29.09], [-1.96, 6.32, 29.23], [-4.17, 6.26, 30.75], [-5.81, 1.28, 43.03], [-8.31, 2.11, 40.84], [-5.81, 1.28, 38.65], [-8.32, 2.11, 36.43], [-5.46, 1.34, 34.39], [-8.32, 2.12, 33.05], [-2.48, 2.94, 43.03], [-4.98, 3.78, 40.84], [-2.48, 2.95, 38.65], [-5.06, 3.91, 36.49], [-2.85, 2.89, 34.38], [-5.63, 3.85, 31.9], [-4.14, 6.28, 43.03], [-6.65, 7.11, 40.84], [-4.14, 6.28, 38.65], [-6.53, 7.2, 36.47], [-4.15, 6.26, 33.95], [-6.51, 7.85, 31.93], [-0.81, 7.94, 43.03], [-3.31, 0.44, 40.84], [-0.81, 7.95, 38.65], [-3.22, 0.31, 36.47], [-0.77, 7.59, 34.34], [-2.67, 0.33, 31.9], [-7.48, 4.61, 43.03], [-1.64, 5.44, 40.84], [-7.48, 4.61, 38.65], [-1.76, 5.36, 36.47], [-7.49, 4.97, 34.35], [-1.76, 4.73, 31.93]], "relaxed_positions_A": [[-8.33, 6.25, 7.37], [-1.96, 6.26, 8.71], [-0.0, 3.99, 8.46], [-2.21, 2.09, 8.71], [-4.17, 4.35, 8.46], [-2.08, 4.17, 10.05], [-6.25, 4.17, 10.05], [-4.17, 4.17, 11.5], [-6.25, 6.25, 11.56], [-8.33, 4.16, 11.5], [-6.25, 2.08, 11.56], [0.0, 6.25, 13.0], [0.0, 2.08, 13.0], [-2.08, 6.25, 14.47], [0.0, 4.17, 14.47], [-2.08, 2.08, 14.47], [0.0, 0.0, 14.47], [-2.08, 4.17, 15.95], [-6.25, 4.17, 15.95], [-4.17, 4.17, 17.42], [-2.08, 2.08, 17.42], [0.0, 4.17, 17.42], [-6.25, 2.08, 17.42], [0.0, 6.25, 18.89], [0.0, 2.08, 18.89], [-2.08, 6.25, 20.37], [0.0, 4.17, 20.37], [-2.08, 2.08, 20.37], [0.0, 0.0, 20.37], [-2.08, 4.17, 21.84], [-6.25, 4.17, 21.84], [-4.17, 4.17, 23.31], [-2.08, 2.08, 23.31], [0.0, 4.17, 23.31], [-6.25, 2.08, 23.31], [0.0, 6.25, 24.79], [0.0, 2.08, 24.79], [-2.1, 6.26, 26.27], [-8.33, 4.17, 26.25], [-2.07, 2.09, 26.28], [-0.0, -0.0, 26.24], [-2.08, 4.19, 27.72], [-6.23, 4.14, 27.72], [-0.02, 0.08, 29.16], [-2.21, 2.14, 29.27], [-8.31, 4.09, 29.16], [-6.12, 2.03, 29.28], [-0.0, 2.09, 30.51], [-4.17, 2.08, 7.37], [-6.12, 2.09, 8.71], [-4.17, 8.15, 8.46], [-6.38, 6.25, 8.71], [-0.0, 0.18, 8.46], [-6.25, 8.33, 10.05], [-2.08, 8.33, 10.05], [-8.33, 0.0, 11.5], [-2.09, 2.08, 11.56], [-4.17, 8.33, 11.5], [-2.08, 6.25, 11.56], [-4.17, 2.08, 13.0], [-4.17, 6.25, 13.0], [-6.25, 2.08, 14.47], [-4.17, 0.0, 14.47], [-6.25, 6.25, 14.47], [-4.17, 4.17, 14.47], [-6.25, 0.0, 15.95], [-2.08, 0.0, 15.95], [0.0, 0.0, 17.42], [-6.25, 6.25, 17.42], [-4.17, 0.0, 17.42], [-2.08, 6.25, 17.42], [-4.17, 2.08, 18.89], [-4.17, 6.25, 18.89], [-6.25, 2.08, 20.37], [-4.17, 0.0, 20.37], [-6.25, 6.25, 20.37], [-4.17, 4.17, 20.37], [-6.25, 0.0, 21.84], [-2.08, 0.0, 21.84], [0.0, 0.0, 23.31], [-6.25, 6.25, 23.31], [-4.17, 0.0, 23.31], [-2.08, 6.25, 23.31], [-4.17, 2.08, 24.79], [-4.17, 6.25, 24.79], [-6.26, 2.08, 26.28], [-4.17, 0.01, 26.24], [-6.24, 6.24, 26.27], [-4.16, 4.16, 26.24], [-6.25, 8.31, 27.73], [-2.1, 0.02, 27.71], [-4.14, 4.3, 29.15], [-6.35, 6.2, 29.24], [-4.19, 8.21, 29.14], [-1.98, 6.31, 29.24], [-4.16, 6.26, 30.75], [-5.82, 1.27, 43.04], [-8.33, 2.1, 40.86], [-5.82, 1.27, 38.66], [-8.32, 2.1, 36.51], [-5.48, 1.33, 34.43], [-8.33, 2.11, 33.14], [-2.49, 2.93, 43.04], [-4.99, 3.77, 40.86], [-2.49, 2.94, 38.66], [-5.11, 3.88, 36.54], [-2.85, 2.88, 34.43], [-5.67, 3.82, 31.91], [-4.16, 6.27, 43.04], [-6.66, 7.1, 40.86], [-4.16, 6.27, 38.66], [-6.55, 7.24, 36.52], [-4.16, 6.27, 34.07], [-6.49, 7.75, 31.97], [-0.82, 7.93, 43.04], [-3.33, 0.43, 40.86], [-0.82, 7.94, 38.66], [-3.2, 0.32, 36.53], [-0.81, 7.59, 34.42], [-2.67, 0.38, 31.92], [-7.49, 4.6, 43.04], [-1.66, 5.44, 40.86], [-7.49, 4.6, 38.66], [-1.76, 5.3, 36.52], [-7.49, 4.96, 34.42], [-1.82, 4.79, 31.98]], "largest_force_eV_per_A": 0.044}, "notes_on_the_results": {"warnings": ["Alone, the slab of TiNiSn has states deep in its gap, as a face that isn't fully reconstructed does. Its bare levels, the dipole and the work may therefore be far from a real surface's, and so may the line-up where the crystals hardly bond.", "The Fermi level has reached r²SCAN's own conduction band, whose carriers hold it back, so the barriers are less sure. The edges are read just behind the relaxed atoms.", "A negative barrier's size isn't reliable, since the edges were corrected after the charge had settled, and the k-mesh misses the band's extremum. It means that there is little or no barrier, and that the other is about the gap."]}, "run_times": ["structure search with the learned potential PET-MAD and D3 (126 atoms): 156 s on 16 vCPUs (Intel Xeon).", "r²SCAN+rVV10 potentials and edges of a bulk crystal in our DFT code (3 atoms): 7 s on 16 vCPUs (AMD EPYC).", "HSE06 band edges of a bulk crystal in our DFT code (3 atoms): 9 s on 16 vCPUs (Intel Xeon).", "r²SCAN+rVV10 relaxation of a slab in our DFT code, 2 runs (96 to 126 atoms): 91 to 455 s each on 16 vCPUs (AMD EPYC).", "r²SCAN+rVV10 single point of a slab in our DFT code, 2 runs (96 to 126 atoms): 219 to 358 s each on 16 vCPUs (AMD EPYC).", "r²SCAN+rVV10 relaxation of a slab in our DFT code, 2 runs (30 to 126 atoms): 122 to 1,945 s each on 16 vCPUs (AMD EPYC).", "r²SCAN+rVV10 single point of a slab in our DFT code, 3 runs (30 to 126 atoms): 47 to 1,813 s each on 16 vCPUs (AMD EPYC).", "r²SCAN+rVV10 relaxation of a slab in our DFT code (30 atoms): 82 s on 16 vCPUs (AMD EPYC)."]}